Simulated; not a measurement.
{"series": "Adsorption of the hydrides of group 16 on α-cristobalite SiO₂(101) with 2.4 OSiMe₃ and 2.4 OH per nm²", "what_changes": "the element", "about": "These values are gathered from the members' own records, and the series may have further members that aren't given here. A pair of members is compared in the methods that have both. The methods disagree on it if two put it in opposite orders, each by more than any stated margin, and it's otherwise too close to tell if one is within that margin. Signs are counted likewise. A percentage is null where the mean size is within the margin. Agreement between methods doesn't show that they're right.", "quantities": [{"quantity": "adsorption energy, in eV", "methods_and_checks": ["Plane-wave PAW DFT, with one adsorbate in a periodic slab's cell. A learned potential proposed the poses, r²SCAN+rVV10 relaxed the best, and the other functionals took its lowest structure, which they relaxed again on metals and left as it was elsewhere, so another form may be lower in them. Each value is for the lowest structure found in which the adsorbate stays whole, counted from the clean slab and the free adsorbate, and is negative for binding. A member that reacted in every start, or in effect in its lowest structure, is missing. Reactions weren't searched for and no barrier was calculated, so a member with no remark on a lower product may be only metastable too. Members can also differ in their cell, as each one's coverage shows, and unlike surfaces in their slab's thickness and in how fully they're ended."], "members": [{"member": "H2O", "note": "0.6 per nm²; hydrogen-bonded, reaching below the outermost atoms; its class is unchecked against measurements", "r²SCAN+rVV10": -0.82, "rev-vdW-DF2": -0.74, "RPBE-D3": -0.63, "HSE06-D3": -0.74, "ωB97M-V": -0.75}, {"member": "H2S", "note": "0.6 per nm²; hydrogen-bonded, reaching below the outermost atoms; its class is unchecked against measurements", "r²SCAN+rVV10": -0.48, "rev-vdW-DF2": -0.45, "RPBE-D3": -0.43, "HSE06-D3": -0.52, "ωB97M-V": -0.46}, {"member": "H2Se", "note": "0.6 per nm²; hydrogen-bonded, reaching below the outermost atoms; its class is unchecked against measurements", "r²SCAN+rVV10": -0.44, "rev-vdW-DF2": -0.39, "RPBE-D3": -0.39, "HSE06-D3": -0.51, "ωB97M-V": -0.44}], "agreement": {"margin": 0.05, "all methods": {"on_each_member's_sign": {"agree": 3, "disagree": 0}, "on_each_pair's_order": {"agree": 2, "disagree": 0, "too_close_to_tell": 1}}, "rev-vdW-DF2 against r²SCAN+rVV10": {"on_each_member's_sign": {"agree": 3, "disagree": 0}, "on_each_pair's_order": {"agree": 2, "disagree": 0, "too_close_to_tell": 1}, "mean_difference": 0.0533, "mean_absolute_difference_as_percent_of_the_mean_size": 9.2, "mean_absolute_difference_in_changes_between_members_as_percent_of_their_mean_size": 13.2}, "RPBE-D3 against r²SCAN+rVV10": {"on_each_member's_sign": {"agree": 3, "disagree": 0}, "on_each_pair's_order": {"agree": 2, "disagree": 0, "too_close_to_tell": 1}, "mean_difference": 0.0967, "mean_absolute_difference_as_percent_of_the_mean_size": 16.7, "mean_absolute_difference_in_changes_between_members_as_percent_of_their_mean_size": 36.8}, "HSE06-D3 against r²SCAN+rVV10": {"on_each_member's_sign": {"agree": 3, "disagree": 0}, "on_each_pair's_order": {"agree": 2, "disagree": 0, "too_close_to_tell": 1}, "mean_difference": -0.01, "mean_absolute_difference_as_percent_of_the_mean_size": 10.9, "mean_absolute_difference_in_changes_between_members_as_percent_of_their_mean_size": 39.5}, "ωB97M-V against r²SCAN+rVV10": {"on_each_member's_sign": {"agree": 3, "disagree": 0}, "on_each_pair's_order": {"agree": 2, "disagree": 0, "too_close_to_tell": 1}, "mean_difference": 0.03, "mean_absolute_difference_as_percent_of_the_mean_size": 5.2, "mean_absolute_difference_in_changes_between_members_as_percent_of_their_mean_size": 18.4}}}]}